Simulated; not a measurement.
{"series": "Core-level shifts of the host's atoms around a guest on a site of Ge next to Ga on a site of Ge in germanium", "what_changes": "the guest and the charge, and with them at times the shape or the kind of site", "about": "These values are gathered from the members' own records, and the series may have further members that aren't given here. A pair of members is compared in the methods that have both. The methods disagree on it if two put it in opposite orders, each by more than any stated margin, and it's otherwise too close to tell if one is within that margin. Signs are counted likewise. A percentage is null where the mean size is within the margin. Agreement between methods doesn't show that they're right.", "quantities": [{"quantity": "the Ge 2p shift of the defect's own Ge, or else of the one whose bonds it changes most, or if our count of bonds finds none, of the one within 5.5 Å that has the largest initial-state shift, against its own site in the perfect crystal (or, if it's on none, the mean of the sites), in eV", "methods_and_checks": ["Each is a ΔSCF shift in VASP, with a whole core hole, on r²SCAN's structure in a cell of 216 sites, and is positive for a higher binding energy. A small v is a vacancy. This method missed its lab check: r²SCAN's shifts of hosts' atoms were a mean 56% off those measured for the same bonds at surfaces, at interfaces and in films, mostly too large at charged defects and too small at neutral ones, and its shifts of guests were 89% off. That of Si–H in silicon had the wrong sign, and no metal's line was checked. With one k-point, atoms that should be alike beside a deep defect in silicon can differ in their places and shifts, and the most shifted of them is the one given. This host's narrow gap probably gives it the same error."], "members": [{"member": "As_Ge–Ga_Ge(0)", "note": "The Ge is on or near a site of its own, 2.5 Å from the nearest part of the defect, and has 3 Ge at 2.45 to 2.46 Å and 1 As at 2.48 Å.", "r²SCAN": 0.31, "HSE06": 0.32, "PBEsol": 0.27}, {"member": "Bi_Ge–Ga_Ge(0)", "note": "The Ge is on or near a site of its own, 2.4 Å from the nearest part of the defect, and has 1 Ga at 2.40 Å and 3 Ge at 2.44 Å.", "r²SCAN": -0.28, "HSE06": -0.29, "PBEsol": -0.24}, {"member": "C_Ge–Ga_Ge(-1)", "note": "The Ge is on or near a site of its own, 2.1 Å from the nearest part of the defect, and has 1 C at 2.07 Å and 3 Ge at 2.49 to 2.51 Å.", "r²SCAN": 0.12, "HSE06": 0.14, "PBEsol": 0.11}], "agreement": {"margin": 0.1, "all methods": {"on_each_member's_sign": {"agree": 3, "disagree": 0}, "on_each_pair's_order": {"agree": 3, "disagree": 0}}, "HSE06 against r²SCAN": {"on_each_member's_sign": {"agree": 3, "disagree": 0}, "on_each_pair's_order": {"agree": 3, "disagree": 0}, "mean_difference": 0.00667, "mean_absolute_difference_as_percent_of_the_mean_size": 5.6, "mean_absolute_difference_in_changes_between_members_as_percent_of_their_mean_size": 5.1}, "PBEsol against r²SCAN": {"on_each_member's_sign": {"agree": 3, "disagree": 0}, "on_each_pair's_order": {"agree": 3, "disagree": 0}, "mean_difference": -0.00333, "mean_absolute_difference_as_percent_of_the_mean_size": 12.7, "mean_absolute_difference_in_changes_between_members_as_percent_of_their_mean_size": 13.6}}}]}